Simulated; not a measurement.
{"series": "Vacancies, alone or with a guest, diffusing along the coincidence interface of B20 CoSi(001) with TiN(001)", "what_changes": "the moving element", "about": "These values are gathered from the members' own records, and the series may have further members that aren't given here. A pair of members is compared in the methods that have both. The methods disagree on it if two put it in opposite orders, each by more than any stated margin, and it's otherwise too close to tell if one is within that margin. Signs are counted likewise. A percentage is null where the mean size is within the margin. Agreement between methods doesn't show that they're right.", "quantities": [{"quantity": "migration barrier in the easiest direction, in eV", "methods_and_checks": ["r²SCAN forms and saddles in the DFT code, from a learned potential's search, with the other methods as single points on those structures, scaled to their own lattices. They're at 0 K, with one defect in a small periodic cell. Each migration barrier counts from the lowest state in its own cell, so an interface that binds the mover can have a higher one than the crystal and still carry more. A migration barrier leaves out the cost of forming the defect. Antisites weren't sought beside a guest, while one of the host's own defects stands for any small group that was found with that atom less or more. Guests weren't tried inside the liner or cap. This sort missed its lab check, of activation energies along wires' interfaces. Differences between liners or caps were off by 0.39 eV, or 128% of their measured size. Real liners and caps are often amorphous, and ours are crystals."], "members": [{"member": "the Si vacancy", "note": "For the Si vacancy, at the interface: in r²SCAN, the cell without the defect is magnetic, which may be an artefact. For the Si vacancy, at the interface: the final single point at its lowest form is magnetic, which lowers it by 0.23 eV in r²SCAN, and it wasn't relaxed in that state. For the Si vacancy, at the interface: the final single point at its highest point along [100] is magnetic, which lowers it by 0.28 eV in r²SCAN, and it wasn't relaxed in that state. r²SCAN gives CoSi moments here that are probably that functional's error, and which have moved its values at such interfaces by up to about 30%. So the other methods are the better guide.", "r²SCAN": 1.58, "PBEsol": 1.39, "RPBE": 1.32}, {"member": "the Co vacancy", "note": "For the Co vacancy, at the interface: at its highest point along [100] the two sides have sheared by 0.4 Å, which one defect couldn't do to a wide interface, so that barrier may depend on the cell's width. For the Co vacancy, at the interface: in r²SCAN, the cell without the defect is magnetic, which may be an artefact. For the Co vacancy, at the interface: the final single point at its lowest form is magnetic, which lowers it by 0.14 eV in r²SCAN, and it wasn't relaxed in that state. For the Co vacancy, at the interface: the final single point at its highest point along [100] is magnetic, which lowers it by 0.17 eV in r²SCAN, and it wasn't relaxed in that state. r²SCAN gives CoSi moments here that are probably that functional's error, and which have moved its values at such interfaces by up to about 30%. So the other methods are the better guide.", "r²SCAN": 2.29, "PBEsol": 1.89, "RPBE": 1.85}], "agreement": {"margin": 0.05, "all methods": {"on_each_member's_sign": {"agree": 2, "disagree": 0}, "on_each_pair's_order": {"agree": 1, "disagree": 0}}, "PBEsol against r²SCAN": {"on_each_member's_sign": {"agree": 2, "disagree": 0}, "on_each_pair's_order": {"agree": 1, "disagree": 0}, "mean_difference": -0.295, "mean_absolute_difference_as_percent_of_the_mean_size": 15.2, "mean_absolute_difference_in_changes_between_members_as_percent_of_their_mean_size": 29.6}, "RPBE against r²SCAN": {"on_each_member's_sign": {"agree": 2, "disagree": 0}, "on_each_pair's_order": {"agree": 1, "disagree": 0}, "mean_difference": -0.35, "mean_absolute_difference_as_percent_of_the_mean_size": 18.1, "mean_absolute_difference_in_changes_between_members_as_percent_of_their_mean_size": 25.4}}}, {"quantity": "segregation energy of the lowest state, in eV (negative where it's bound)", "methods_and_checks": ["r²SCAN forms and saddles in the DFT code, from a learned potential's search, with the other methods as single points on those structures, scaled to their own lattices. They're at 0 K, with one defect in a small periodic cell. Each migration barrier counts from the lowest state in its own cell, so an interface that binds the mover can have a higher one than the crystal and still carry more. A migration barrier leaves out the cost of forming the defect. Antisites weren't sought beside a guest, while one of the host's own defects stands for any small group that was found with that atom less or more. Guests weren't tried inside the liner or cap. This sort missed its lab check, of activation energies along wires' interfaces. Differences between liners or caps were off by 0.39 eV, or 128% of their measured size. Real liners and caps are often amorphous, and ours are crystals. "], "members": [{"member": "the Si vacancy", "note": "For the Si vacancy, at the interface: in r²SCAN, the cell without the defect is magnetic, which may be an artefact. For the Si vacancy, at the interface: the final single point at its lowest form is magnetic, which lowers it by 0.23 eV in r²SCAN, and it wasn't relaxed in that state. For the Si vacancy, at the interface: the final single point at its highest point along [100] is magnetic, which lowers it by 0.28 eV in r²SCAN, and it wasn't relaxed in that state. For the Si vacancy, in the perfect crystal: the final single point at its lowest form is magnetic, which lowers it by 0.19 eV in r²SCAN, and it wasn't relaxed in that state. For the Si vacancy, in the perfect crystal: the final single point at its highest point in any direction is magnetic, which lowers it by 0.16 eV in r²SCAN, and it wasn't relaxed in that state. r²SCAN gives CoSi moments here that are probably that functional's error, and which have moved its values at such interfaces by up to about 30%. So the other methods are the better guide.", "r²SCAN": -1.17, "PBEsol": -1.44, "RPBE": -1.07}, {"member": "the Co vacancy", "note": "For the Co vacancy, at the interface: at its highest point along [100] the two sides have sheared by 0.4 Å, which one defect couldn't do to a wide interface, so that barrier may depend on the cell's width. For the Co vacancy, at the interface: in r²SCAN, the cell without the defect is magnetic, which may be an artefact. For the Co vacancy, at the interface: the final single point at its lowest form is magnetic, which lowers it by 0.14 eV in r²SCAN, and it wasn't relaxed in that state. For the Co vacancy, at the interface: the final single point at its highest point along [100] is magnetic, which lowers it by 0.17 eV in r²SCAN, and it wasn't relaxed in that state. For the Co vacancy, in the perfect crystal: the final single point at its highest point in any direction may be in another electronic state than the one that was relaxed, or differ by its mesh. Its largest force is 0.56 eV/Å. r²SCAN gives CoSi moments here that are probably that functional's error, and which have moved its values at such interfaces by up to about 30%. So the other methods are the better guide.", "r²SCAN": -0.15, "PBEsol": -0.08, "RPBE": -0.1}], "agreement": {"margin": 0.05, "all methods": {"on_each_member's_sign": {"agree": 2, "disagree": 0}, "on_each_pair's_order": {"agree": 1, "disagree": 0}}, "PBEsol against r²SCAN": {"on_each_member's_sign": {"agree": 2, "disagree": 0}, "on_each_pair's_order": {"agree": 1, "disagree": 0}, "mean_difference": -0.1, "mean_absolute_difference_as_percent_of_the_mean_size": 25.8, "mean_absolute_difference_in_changes_between_members_as_percent_of_their_mean_size": 33.3}, "RPBE against r²SCAN": {"on_each_member's_sign": {"agree": 2, "disagree": 0}, "on_each_pair's_order": {"agree": 1, "disagree": 0}, "mean_difference": 0.075, "mean_absolute_difference_as_percent_of_the_mean_size": 11.4, "mean_absolute_difference_in_changes_between_members_as_percent_of_their_mean_size": 4.9}}}, {"quantity": "migration barrier in the easiest direction less the perfect crystal's, in eV", "methods_and_checks": ["r²SCAN forms and saddles in the DFT code, from a learned potential's search, with the other methods as single points on those structures, scaled to their own lattices. They're at 0 K, with one defect in a small periodic cell. Each migration barrier counts from the lowest state in its own cell, so an interface that binds the mover can have a higher one than the crystal and still carry more. A migration barrier leaves out the cost of forming the defect. Antisites weren't sought beside a guest, while one of the host's own defects stands for any small group that was found with that atom less or more. Guests weren't tried inside the liner or cap. This sort missed its lab check, of activation energies along wires' interfaces. Differences between liners or caps were off by 0.39 eV, or 128% of their measured size. Real liners and caps are often amorphous, and ours are crystals."], "members": [{"member": "the Si vacancy", "note": "For the Si vacancy, at the interface: in r²SCAN, the cell without the defect is magnetic, which may be an artefact. For the Si vacancy, at the interface: the final single point at its lowest form is magnetic, which lowers it by 0.23 eV in r²SCAN, and it wasn't relaxed in that state. For the Si vacancy, at the interface: the final single point at its highest point along [100] is magnetic, which lowers it by 0.28 eV in r²SCAN, and it wasn't relaxed in that state. For the Si vacancy, in the perfect crystal: the final single point at its lowest form is magnetic, which lowers it by 0.19 eV in r²SCAN, and it wasn't relaxed in that state. For the Si vacancy, in the perfect crystal: the final single point at its highest point in any direction is magnetic, which lowers it by 0.16 eV in r²SCAN, and it wasn't relaxed in that state. r²SCAN gives CoSi moments here that are probably that functional's error, and which have moved its values at such interfaces by up to about 30%. So the other methods are the better guide.", "r²SCAN": 0.5, "PBEsol": 0.36, "RPBE": 0.4}, {"member": "the Co vacancy", "note": "For the Co vacancy, at the interface: at its highest point along [100] the two sides have sheared by 0.4 Å, which one defect couldn't do to a wide interface, so that barrier may depend on the cell's width. For the Co vacancy, at the interface: in r²SCAN, the cell without the defect is magnetic, which may be an artefact. For the Co vacancy, at the interface: the final single point at its lowest form is magnetic, which lowers it by 0.14 eV in r²SCAN, and it wasn't relaxed in that state. For the Co vacancy, at the interface: the final single point at its highest point along [100] is magnetic, which lowers it by 0.17 eV in r²SCAN, and it wasn't relaxed in that state. For the Co vacancy, in the perfect crystal: the final single point at its highest point in any direction may be in another electronic state than the one that was relaxed, or differ by its mesh. Its largest force is 0.56 eV/Å. r²SCAN gives CoSi moments here that are probably that functional's error, and which have moved its values at such interfaces by up to about 30%. So the other methods are the better guide.", "r²SCAN": -1.11, "PBEsol": -1.42, "RPBE": -1.17}], "agreement": {"margin": 0.05, "all methods": {"on_each_member's_sign": {"agree": 2, "disagree": 0}, "on_each_pair's_order": {"agree": 1, "disagree": 0}}, "PBEsol against r²SCAN": {"on_each_member's_sign": {"agree": 2, "disagree": 0}, "on_each_pair's_order": {"agree": 1, "disagree": 0}, "mean_difference": -0.225, "mean_absolute_difference_as_percent_of_the_mean_size": 28.0, "mean_absolute_difference_in_changes_between_members_as_percent_of_their_mean_size": 10.6}, "RPBE against r²SCAN": {"on_each_member's_sign": {"agree": 2, "disagree": 0}, "on_each_pair's_order": {"agree": 1, "disagree": 0}, "mean_difference": -0.08, "mean_absolute_difference_as_percent_of_the_mean_size": 9.9, "mean_absolute_difference_in_changes_between_members_as_percent_of_their_mean_size": 2.5}}}, {"quantity": "activation energy of that mover's dilute flux in the easiest direction less the perfect crystal's, in eV (with the segregation energy counted)", "methods_and_checks": ["r²SCAN forms and saddles in the DFT code, from a learned potential's search, with the other methods as single points on those structures, scaled to their own lattices. They're at 0 K, with one defect in a small periodic cell. Each migration barrier counts from the lowest state in its own cell, so an interface that binds the mover can have a higher one than the crystal and still carry more. A migration barrier leaves out the cost of forming the defect. Antisites weren't sought beside a guest, while one of the host's own defects stands for any small group that was found with that atom less or more. Guests weren't tried inside the liner or cap. This sort missed its lab check, of activation energies along wires' interfaces. Differences between liners or caps were off by 0.39 eV, or 128% of their measured size. Real liners and caps are often amorphous, and ours are crystals. "], "members": [{"member": "the Si vacancy", "note": "For the Si vacancy, at the interface: in r²SCAN, the cell without the defect is magnetic, which may be an artefact. For the Si vacancy, at the interface: the final single point at its lowest form is magnetic, which lowers it by 0.23 eV in r²SCAN, and it wasn't relaxed in that state. For the Si vacancy, at the interface: the final single point at its highest point along [100] is magnetic, which lowers it by 0.28 eV in r²SCAN, and it wasn't relaxed in that state. For the Si vacancy, in the perfect crystal: the final single point at its lowest form is magnetic, which lowers it by 0.19 eV in r²SCAN, and it wasn't relaxed in that state. For the Si vacancy, in the perfect crystal: the final single point at its highest point in any direction is magnetic, which lowers it by 0.16 eV in r²SCAN, and it wasn't relaxed in that state. r²SCAN gives CoSi moments here that are probably that functional's error, and which have moved its values at such interfaces by up to about 30%. So the other methods are the better guide.", "r²SCAN": -0.66, "PBEsol": -1.08, "RPBE": -0.67}, {"member": "the Co vacancy", "note": "For the Co vacancy, at the interface: at its highest point along [100] the two sides have sheared by 0.4 Å, which one defect couldn't do to a wide interface, so that barrier may depend on the cell's width. For the Co vacancy, at the interface: in r²SCAN, the cell without the defect is magnetic, which may be an artefact. For the Co vacancy, at the interface: the final single point at its lowest form is magnetic, which lowers it by 0.14 eV in r²SCAN, and it wasn't relaxed in that state. For the Co vacancy, at the interface: the final single point at its highest point along [100] is magnetic, which lowers it by 0.17 eV in r²SCAN, and it wasn't relaxed in that state. For the Co vacancy, in the perfect crystal: the final single point at its highest point in any direction may be in another electronic state than the one that was relaxed, or differ by its mesh. Its largest force is 0.56 eV/Å. r²SCAN gives CoSi moments here that are probably that functional's error, and which have moved its values at such interfaces by up to about 30%. So the other methods are the better guide.", "r²SCAN": -1.26, "PBEsol": -1.5, "RPBE": -1.26}], "agreement": {"margin": 0.05, "all methods": {"on_each_member's_sign": {"agree": 2, "disagree": 0}, "on_each_pair's_order": {"agree": 1, "disagree": 0}}, "PBEsol against r²SCAN": {"on_each_member's_sign": {"agree": 2, "disagree": 0}, "on_each_pair's_order": {"agree": 1, "disagree": 0}, "mean_difference": -0.33, "mean_absolute_difference_as_percent_of_the_mean_size": 34.4, "mean_absolute_difference_in_changes_between_members_as_percent_of_their_mean_size": 30.0}, "RPBE against r²SCAN": {"on_each_member's_sign": {"agree": 2, "disagree": 0}, "on_each_pair's_order": {"agree": 1, "disagree": 0}, "mean_difference": -0.005, "mean_absolute_difference_as_percent_of_the_mean_size": 0.5, "mean_absolute_difference_in_changes_between_members_as_percent_of_their_mean_size": 1.7}}}]}